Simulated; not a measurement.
{"material": "P-4m2 AlGaAs₂(100) [zincblende (110)] on R-3 NaBiO₃(0001)", "family": "junctions of semiconductors and insulators", "design": {"substrate": "NaBiO3", "film": "AlGaAs2", "fit": 1}, "method": "One abrupt interface between two stoichiometric slabs in vacuum, at 0 K, with the film strained to the substrate. Indices are on the axes of each space group's standard setting. Each crystal was relaxed beforehand in r²SCAN+rVV10 in VASP. The learned potential PET-MAD ranked its faces and endings, and with D3 chose the arrangement, and but for magnetic metals and some other magnets set the film's thinning and inner displacements and each slab's far face, which DFT holds as they are. r²SCAN+rVV10 in our DFT code (PAW, 480 eV, dipole correction) relaxed up to 6 Å on each side of the interface, and the same atoms of each slab alone, for up to three pairs of endings. The values are those of the pair with the highest work of separation less the cost of its two cuts, which is the potential's less what the bare slabs gain in DFT. Band edges are those of the unstrained bulk crystals in HSE06, plus any spin–orbit shift from r²SCAN in VASP, lined up by the atoms' potentials in each slab's middle, and followed to the interface along any field there.", "check_against_measurements": {"summary": "The valence offsets were compared with published measurements on 103 pairs, whatever face was measured, and the conduction offsets on 40, many of them derived from measured gaps. They were 0.91 and 0.93 eV off (root mean square). Half of the valence offsets were within 0.38 eV, but 19 missed by over 1 eV, and the worst by 3.9 eV. Sorted afterwards, those with a face that is said to be made neutral by a partly filled plane, or with a warning of a field, did no better than predicting no change, and those with a gap of over 6 eV were about 1.2 eV off. The work and the dipole are unchecked. About a fifth of the library was added after this comparison: most of its magnets, ordered alloys and semimetals, every crystal of over 24 atoms, and those with Pr, Nd or a noble gas.", "properties": {"valence offset": {"bar": "missed, with a mean error in a change of 0.92 eV, against a bar of 0.35 and 1.76 for predicting no change", "least_change_taken_as_resolved": "0.95 eV"}, "conduction offset": {"bar": "missed, with a mean error in a change of 0.70 eV, against a bar of 0.35 and 1.42 for predicting no change", "least_change_taken_as_resolved": "0.95 eV"}}}, "known_limit": "Our DFT code often warns that a k-mesh, which is shifted off Γ, lacks the crystal's symmetry. For 107 bulk crystals with that warning, the HSE06 gaps were within 0.1 eV of VASP's. Its effect on the slabs is untested.", "warnings": ["Under this face, AlGaAs₂'s ordered cell has planes with unlike shares of Ga and Al, where a random alloy's are alike. So its bare levels and the values belong to this ordering and ending, and needn't be the alloy's.", "AlGaAs₂ is a small ordered cell, which stands for a crystal whose mixed atoms are usually disordered. Its gap and band edges may differ from a random one's by a few tenths of an eV.", "Nothing tests how far the two crystals would react in time, or whether this interface could be grown. Other faces, endings or oxygen contents can give very different values."], "substrate": {"formula": "NaBiO3", "space_group": "R-3", "lattice_lengths_A": [5.579, 5.579, 15.631], "face": "(0001)", "cells_in_the_ending": 1, "outer_planes_before_relaxing": "Na, O₃ at 1.0 Å, Bi at 2.0 Å, Bi at 2.4 Å", "on_the_relaxed_bare_face": "each element's outermost atom lies at a depth of 0.0 Å for Na, 0.7 Å for O and 1.8 Å for Bi", "hse06_gap_eV": 2.64, "r2scan_rvv10_gap_without_spin_orbit_coupling_eV": 1.68, "spin_orbit_coupling_included": true, "bare_ionisation_energy_eV": 6.86, "bare_electron_affinity_eV": 4.23}, "film": {"formula": "AlGaAs2", "space_group": "P-4m2", "lattice_lengths_A": [3.996, 3.996, 5.672], "face": "(100)", "cells_in_the_ending": 1, "outer_planes_before_relaxing": "AlAs, GaAs at 2.0 Å", "on_the_relaxed_bare_face": "each element's outermost atom lies at a depth of 0.0 Å for As, 0.7 Å for Al and 2.2 Å for Ga", "note": "The lattice lengths are the unstrained crystal's, and the bare levels the strained film's.", "hse06_gap_eV": 1.75, "r2scan_rvv10_gap_without_spin_orbit_coupling_eV": 1.46, "spin_orbit_coupling_included": true, "bare_ionisation_energy_eV": 5.31, "bare_electron_affinity_eV": 3.56}, "fit": "5 cells of AlGaAs₂(100) on 4 of NaBiO₃(0001), with [001] along [1-210], in 107.8 Å² and 280 atoms; the film is strained by −1.6% and −3.3% in the plane and +1.4% along its normal", "values": {"valence_offset_eV": 2.11, "conduction_offset_eV": 1.22, "work_of_separation_J_per_m2": 0.22, "shortest_distance_across_A": 2.85, "interface_dipole_eV": 0.55, "alignment": "staggered (type II), with the lower conduction edge in NaBiO₃ and the higher valence edge in AlGaAs₂"}, "standard_errors": {"valence_offset_eV": 0.13, "conduction_offset_eV": 0.13, "interface_dipole_eV": 0.07, "shortest_distance_across_A": 0.06}, "definitions": {"valence_offset_eV": "The film's valence edge less the substrate's.", "conduction_offset_eV": "The film's conduction edge less the substrate's.", "work_of_separation_J_per_m2": "The energy to part the interface into two relaxed slabs, with the film still strained.", "shortest_distance_across_A": "The shortest distance between an atom of the substrate and one of the film.", "interface_dipole_eV": "How far joining raises the film's levels against the substrate's, from where a common vacuum level puts them.", "standard_errors": "Rough allowances for tied endings, a field in a slab, charge in r²SCAN's bands or a semimetal's gap on the k-mesh. They aren't statistical, and leave out the method's own error."}, "search": ["the learned potential PET-MAD, with D3's dispersion, relaxed 64 placings of 2 pairs of endings, and has a work of separation of 0.23 J/m² for this one", "NaBiO₃ ends, before relaxing and in one cell of its face, in Na, O₃ at 1.0 Å, Bi at 2.0 Å, Bi at 2.4 Å", "AlGaAs₂ ends, before relaxing and in one cell of its face, in AlAs, GaAs at 2.0 Å", "AlGaAs₂'s indices are on its ordered cell's axes, and its (100) is the (110) face of its parent zincblende"], "other_endings": ["in the same DFT with AlGaAs₂ ending in GaAs, AlAs at 2.0 Å, which ranks 0.01 J/m² behind: valence offset +1.85 eV, conduction offset +0.96 eV, dipole +0.42 eV and work of separation 0.21 J/m², with a bare ionisation energy of 5.43 eV for AlGaAs₂ and As–Na nearest across (its joined cell's furthest atom, of Ga, moved 0.68 Å)", "another pair of endings ties with the first, in this ranking or in the potential's alone, so its values could have come first"], "bonding": "shortest distance across 2.85 Å (As–Na, the film's atom first); contacts within 1.17 times their covalent radii and 0.7 Å of both atoms' shortest: As–Na 3.7 per nm² at 2.85–3.30 Å, Al–Na 0.9 per nm² at 3.34 Å", "structure": {"cell_A": [[5.579, 0.0, 0.0], [0.0, 19.326, 0.0], [0.0, 0.0, 60.48]], "symbols": "Na O O O Bi Bi O O O Na Na O O O Bi Bi O O O Na Na O O O Bi Bi O O O Na Na O O O Bi Bi O O O Na Na O O O Bi Bi O O O Na Na O O O Bi Bi O O O Na Na O O O Bi Bi O O O Na Na O O O Bi Bi O O O Na Na O O O Bi Bi O O O Na Na O O O Bi Bi O O O Na Na O O O Bi Bi O O O Na Na O O O Bi Bi O O O Na Na O O O Bi Bi O O O Na Na O O O Bi Bi O O O Na Na O O O Bi Bi O O O Na Na O O O Bi Bi O O O Na Ga As Al As Ga As Al As Ga As Al As Ga As Al As Ga As Al As Ga As Al As Ga As Al As Ga As Al As Ga As Al As Ga As Al As Ga As Al As Ga As Al As Ga As Al As Ga As Al As Ga As Al As Ga As Al As Ga As Al As Ga As Al As Ga As Al As Ga As Al As Ga As Al As Ga As Al As Ga As Al As Ga As Al As Ga As Al As Ga As Al As Ga As Al As Ga As Al As Ga As Al As Ga As Al As", "substrate_atoms": 160, "positions_from_the_learned_potential_A": [[2.79, 4.83, 7.91], [3.81, 2.98, 8.64], [1.09, 1.81, 8.64], [3.47, 0.04, 8.64], [0.0, 3.22, 9.73], [2.79, 1.61, 9.9], [4.57, 1.85, 11.01], [1.69, 3.04, 11.01], [4.9, 4.78, 11.01], [5.58, 19.32, 12.03], [5.58, 3.22, 12.9], [0.97, 1.36, 13.89], [3.92, 0.16, 13.89], [3.48, 3.31, 13.89], [2.79, 1.61, 14.9], [0.0, 0.0, 15.25], [1.82, 0.25, 16.26], [4.45, 1.45, 16.26], [2.1, 3.13, 16.26], [0.0, 3.22, 17.26], [2.79, 1.61, 18.11], [0.97, 4.58, 19.1], [3.92, 3.38, 19.1], [0.69, 1.7, 19.1], [0.0, 0.0, 20.11], [0.0, 3.22, 20.46], [1.82, 3.47, 21.47], [4.45, 4.67, 21.47], [4.89, 1.52, 21.47], [2.79, 1.61, 22.45], [2.79, 4.82, 23.32], [3.79, 2.98, 24.36], [1.11, 1.77, 24.37], [3.49, 0.06, 24.36], [0.01, 3.21, 25.45], [2.8, 1.61, 25.65], [4.56, 1.86, 26.74], [1.7, 3.01, 26.74], [4.91, 4.78, 26.71], [0.01, 0.01, 27.42], [5.58, 9.66, 7.91], [1.02, 7.81, 8.64], [3.88, 6.64, 8.64], [0.68, 4.87, 8.64], [2.79, 8.05, 9.73], [0.0, 6.44, 9.9], [1.78, 6.68, 11.01], [4.48, 7.87, 11.01], [2.11, 9.61, 11.01], [2.79, 4.83, 12.03], [2.79, 8.05, 12.9], [3.76, 6.19, 13.89], [1.13, 5.0, 13.89], [0.69, 8.14, 13.89], [5.58, 6.44, 14.9], [2.79, 4.83, 15.25], [4.61, 5.08, 16.26], [1.66, 6.28, 16.26], [4.89, 7.96, 16.26], [2.79, 8.05, 17.26], [5.58, 6.44, 18.11], [3.76, 9.41, 19.1], [1.13, 8.22, 19.1], [3.48, 6.53, 19.1], [2.79, 4.83, 20.11], [2.79, 8.05, 20.46], [4.61, 8.31, 21.47], [1.66, 9.5, 21.47], [2.1, 6.35, 21.47], [5.58, 6.44, 22.44], [5.58, 9.66, 23.31], [0.98, 7.82, 24.36], [3.88, 6.61, 24.36], [0.71, 4.88, 24.37], [2.78, 8.05, 25.44], [5.58, 6.44, 25.64], [1.75, 6.72, 26.74], [4.45, 7.81, 26.74], [2.13, 9.63, 26.71], [2.8, 4.85, 27.28], [2.79, 14.49, 7.91], [3.81, 12.64, 8.64], [1.09, 11.47, 8.64], [3.47, 9.7, 8.64], [0.0, 12.88, 9.73], [2.79, 11.27, 9.9], [4.57, 11.51, 11.01], [1.69, 12.7, 11.01], [4.9, 14.44, 11.01], [5.58, 9.66, 12.03], [5.58, 12.88, 12.9], [0.97, 11.02, 13.89], [3.92, 9.83, 13.89], [3.48, 12.97, 13.89], [2.79, 11.27, 14.9], [0.0, 9.66, 15.25], [1.82, 9.92, 16.26], [4.45, 11.11, 16.26], [2.1, 12.79, 16.26], [0.0, 12.88, 17.26], [2.79, 11.27, 18.11], [0.97, 14.24, 19.1], [3.92, 13.05, 19.1], [0.69, 11.36, 19.1], [0.0, 9.66, 20.11], [0.0, 12.88, 20.46], [1.82, 13.14, 21.47], [4.45, 14.33, 21.47], [4.89, 11.18, 21.47], [2.79, 11.28, 22.42], [2.79, 14.51, 23.31], [3.78, 12.67, 24.35], [1.08, 11.45, 24.34], [3.49, 9.71, 24.34], [5.57, 12.89, 25.45], [2.78, 11.27, 25.6], [4.51, 11.56, 26.73], [1.68, 12.64, 26.72], [4.95, 14.47, 26.74], [5.54, 9.67, 27.26], [5.58, 19.32, 7.91], [1.02, 17.48, 8.64], [3.88, 16.3, 8.64], [0.68, 14.53, 8.64], [2.79, 17.72, 9.73], [0.0, 16.1, 9.9], [1.78, 16.34, 11.01], [4.48, 17.53, 11.01], [2.11, 19.27, 11.01], [2.79, 14.49, 12.03], [2.79, 17.72, 12.9], [3.76, 15.85, 13.89], [1.13, 14.66, 13.89], [0.69, 17.81, 13.89], [5.58, 16.11, 14.9], [2.79, 14.49, 15.25], [4.61, 14.75, 16.26], [1.66, 15.94, 16.26], [4.89, 17.63, 16.26], [2.79, 17.72, 17.26], [5.58, 16.11, 18.11], [3.76, 19.07, 19.1], [1.13, 17.88, 19.1], [3.48, 16.19, 19.1], [2.79, 14.49, 20.11], [2.79, 17.72, 20.46], [4.61, 17.97, 21.47], [1.66, 19.16, 21.47], [2.1, 16.02, 21.47], [5.58, 16.11, 22.45], [0.0, 19.32, 23.33], [1.02, 17.49, 24.37], [3.91, 16.28, 24.37], [0.71, 14.56, 24.37], [2.81, 17.72, 25.46], [0.02, 16.12, 25.64], [1.79, 16.35, 26.73], [4.5, 17.52, 26.74], [2.16, 19.28, 26.77], [2.81, 14.45, 27.24], [5.05, 1.5, 51.84], [3.86, 3.43, 52.57], [2.71, 3.43, 50.4], [1.27, 1.5, 50.25], [5.46, 1.5, 48.23], [4.01, 3.43, 48.29], [2.69, 3.43, 46.24], [1.26, 1.5, 46.24], [5.48, 1.51, 44.21], [4.04, 3.45, 44.21], [2.69, 3.43, 42.18], [1.26, 1.5, 42.18], [5.48, 1.51, 40.16], [4.04, 3.45, 40.16], [2.69, 3.43, 38.13], [1.26, 1.5, 38.13], [5.48, 1.51, 36.11], [4.04, 3.45, 36.11], [2.68, 3.44, 34.09], [1.24, 1.51, 34.07], [5.49, 1.49, 31.98], [4.04, 3.43, 32.07], [2.25, 3.44, 30.45], [1.06, 1.5, 29.81], [5.05, 5.36, 51.84], [3.86, 7.29, 52.57], [2.71, 7.3, 50.4], [1.27, 5.36, 50.25], [5.46, 5.37, 48.23], [4.01, 7.3, 48.29], [2.69, 7.3, 46.24], [1.26, 5.36, 46.24], [5.48, 5.38, 44.21], [4.04, 7.32, 44.21], [2.69, 7.3, 42.18], [1.26, 5.36, 42.18], [5.48, 5.38, 40.16], [4.04, 7.32, 40.16], [2.69, 7.3, 38.13], [1.26, 5.36, 38.13], [5.48, 5.38, 36.11], [4.04, 7.32, 36.11], [2.69, 7.31, 34.09], [1.25, 5.38, 34.07], [5.51, 5.36, 31.97], [4.06, 7.3, 32.06], [2.3, 7.28, 30.4], [1.02, 5.37, 29.76], [5.05, 9.23, 51.84], [3.86, 11.16, 52.57], [2.71, 11.16, 50.4], [1.27, 9.23, 50.25], [5.46, 9.23, 48.23], [4.01, 11.16, 48.29], [2.69, 11.16, 46.24], [1.26, 9.23, 46.24], [5.48, 9.25, 44.21], [4.04, 11.18, 44.21], [2.69, 11.16, 42.18], [1.26, 9.23, 42.18], [5.48, 9.25, 40.16], [4.04, 11.18, 40.16], [2.69, 11.16, 38.13], [1.26, 9.23, 38.13], [5.48, 9.25, 36.11], [4.04, 11.18, 36.11], [2.69, 11.19, 34.09], [1.25, 9.25, 34.08], [5.5, 9.25, 31.99], [4.06, 11.2, 32.07], [2.29, 11.24, 30.42], [1.11, 9.25, 29.87], [5.05, 13.09, 51.84], [3.86, 15.02, 52.57], [2.71, 15.03, 50.4], [1.27, 13.09, 50.25], [5.46, 13.1, 48.23], [4.01, 15.03, 48.29], [2.69, 15.03, 46.24], [1.26, 13.09, 46.24], [5.48, 13.11, 44.21], [4.04, 15.05, 44.21], [2.69, 15.03, 42.18], [1.26, 13.09, 42.18], [5.48, 13.11, 40.16], [4.04, 15.05, 40.16], [2.69, 15.03, 38.13], [1.26, 13.09, 38.13], [5.48, 13.11, 36.11], [4.04, 15.05, 36.11], [2.68, 15.05, 34.1], [1.24, 13.12, 34.07], [5.52, 13.12, 31.96], [4.04, 15.05, 32.09], [2.22, 15.04, 30.51], [1.01, 13.13, 29.72], [5.05, 16.96, 51.84], [3.86, 18.89, 52.57], [2.71, 18.89, 50.4], [1.27, 16.96, 50.25], [5.46, 16.96, 48.23], [4.01, 18.89, 48.29], [2.69, 18.89, 46.24], [1.26, 16.96, 46.24], [5.48, 16.98, 44.21], [4.04, 18.91, 44.21], [2.69, 18.89, 42.18], [1.26, 16.96, 42.18], [5.48, 16.98, 40.16], [4.04, 18.91, 40.16], [2.69, 18.89, 38.13], [1.26, 16.96, 38.13], [5.48, 16.98, 36.11], [4.04, 18.91, 36.11], [2.68, 18.9, 34.1], [1.24, 16.97, 34.07], [5.51, 16.98, 31.95], [4.03, 18.89, 32.07], [2.27, 18.87, 30.41], [1.03, 16.95, 29.74]], "relaxed_positions_A": [[2.79, 4.83, 7.91], [3.81, 2.98, 8.64], [1.09, 1.81, 8.64], [3.47, 0.04, 8.64], [0.0, 3.22, 9.73], [2.79, 1.61, 9.9], [4.57, 1.85, 11.01], [1.69, 3.04, 11.01], [4.9, 4.78, 11.01], [5.58, 19.32, 12.03], [5.58, 3.22, 12.9], [0.97, 1.36, 13.89], [3.92, 0.16, 13.89], [3.48, 3.31, 13.89], [2.79, 1.61, 14.9], [0.0, 0.0, 15.25], [1.82, 0.25, 16.26], [4.45, 1.45, 16.26], [2.1, 3.13, 16.26], [0.0, 3.22, 17.26], [2.79, 1.61, 18.11], [0.97, 4.58, 19.1], [3.92, 3.38, 19.1], [0.69, 1.7, 19.1], [0.0, 0.0, 20.11], [0.0, 3.22, 20.46], [1.82, 3.47, 21.47], [4.45, 4.67, 21.47], [4.89, 1.52, 21.47], [2.79, 1.61, 22.47], [2.79, 4.82, 23.34], [3.8, 2.98, 24.36], [1.1, 1.78, 24.36], [3.48, 0.05, 24.35], [0.0, 3.21, 25.46], [2.8, 1.6, 25.64], [4.56, 1.85, 26.73], [1.71, 3.02, 26.72], [4.91, 4.78, 26.71], [-0.0, -0.01, 27.48], [5.58, 9.66, 7.91], [1.02, 7.81, 8.64], [3.88, 6.64, 8.64], [0.68, 4.87, 8.64], [2.79, 8.05, 9.73], [0.0, 6.44, 9.9], [1.78, 6.68, 11.01], [4.48, 7.87, 11.01], [2.11, 9.61, 11.01], [2.79, 4.83, 12.03], [2.79, 8.05, 12.9], [3.76, 6.19, 13.89], [1.13, 5.0, 13.89], [0.69, 8.14, 13.89], [5.58, 6.44, 14.9], [2.79, 4.83, 15.25], [4.61, 5.08, 16.26], [1.66, 6.28, 16.26], [4.89, 7.96, 16.26], [2.79, 8.05, 17.26], [5.58, 6.44, 18.11], [3.76, 9.41, 19.1], [1.13, 8.22, 19.1], [3.48, 6.53, 19.1], [2.79, 4.83, 20.11], [2.79, 8.05, 20.46], [4.61, 8.31, 21.47], [1.66, 9.5, 21.47], [2.1, 6.35, 21.47], [5.58, 6.44, 22.46], [5.58, 9.66, 23.32], [0.99, 7.82, 24.34], [3.88, 6.61, 24.34], [0.7, 4.88, 24.36], [2.78, 8.05, 25.43], [5.57, 6.44, 25.63], [1.75, 6.71, 26.71], [4.45, 7.82, 26.72], [2.12, 9.63, 26.68], [2.8, 4.86, 27.33], [2.79, 14.49, 7.91], [3.81, 12.64, 8.64], [1.09, 11.47, 8.64], [3.47, 9.7, 8.64], [0.0, 12.88, 9.73], [2.79, 11.27, 9.9], [4.57, 11.51, 11.01], [1.69, 12.7, 11.01], [4.9, 14.44, 11.01], [5.58, 9.66, 12.03], [5.58, 12.88, 12.9], [0.97, 11.02, 13.89], [3.92, 9.83, 13.89], [3.48, 12.97, 13.89], [2.79, 11.27, 14.9], [0.0, 9.66, 15.25], [1.82, 9.92, 16.26], [4.45, 11.11, 16.26], [2.1, 12.79, 16.26], [0.0, 12.88, 17.26], [2.79, 11.27, 18.11], [0.97, 14.24, 19.1], [3.92, 13.05, 19.1], [0.69, 11.36, 19.1], [0.0, 9.66, 20.11], [0.0, 12.88, 20.46], [1.82, 13.14, 21.47], [4.45, 14.33, 21.47], [4.89, 11.18, 21.47], [2.79, 11.28, 22.44], [2.79, 14.51, 23.33], [3.78, 12.66, 24.32], [1.08, 11.45, 24.32], [3.48, 9.71, 24.32], [5.57, 12.89, 25.43], [2.78, 11.27, 25.59], [4.52, 11.55, 26.7], [1.68, 12.66, 26.69], [4.92, 14.46, 26.71], [5.53, 9.67, 27.32], [5.58, 19.32, 7.91], [1.02, 17.48, 8.64], [3.88, 16.3, 8.64], [0.68, 14.53, 8.64], [2.79, 17.72, 9.73], [0.0, 16.1, 9.9], [1.78, 16.34, 11.01], [4.48, 17.53, 11.01], [2.11, 19.27, 11.01], [2.79, 14.49, 12.03], [2.79, 17.72, 12.9], [3.76, 15.85, 13.89], [1.13, 14.66, 13.89], [0.69, 17.81, 13.89], [5.58, 16.11, 14.9], [2.79, 14.49, 15.25], [4.61, 14.75, 16.26], [1.66, 15.94, 16.26], [4.89, 17.63, 16.26], [2.79, 17.72, 17.26], [5.58, 16.11, 18.11], [3.76, 19.07, 19.1], [1.13, 17.88, 19.1], [3.48, 16.19, 19.1], [2.79, 14.49, 20.11], [2.79, 17.72, 20.46], [4.61, 17.97, 21.47], [1.66, 19.16, 21.47], [2.1, 16.02, 21.47], [5.58, 16.11, 22.46], [0.0, 19.32, 23.34], [1.02, 17.48, 24.35], [3.9, 16.29, 24.34], [0.69, 14.55, 24.34], [2.8, 17.71, 25.45], [0.01, 16.11, 25.63], [1.79, 16.33, 26.7], [4.5, 17.51, 26.71], [2.14, 19.27, 26.74], [2.8, 14.45, 27.33], [5.05, 1.5, 51.88], [3.86, 3.43, 52.61], [2.71, 3.43, 50.43], [1.27, 1.5, 50.28], [5.46, 1.5, 48.27], [4.01, 3.44, 48.33], [2.7, 3.44, 46.27], [1.27, 1.5, 46.27], [5.48, 1.52, 44.25], [4.05, 3.45, 44.25], [2.7, 3.44, 42.22], [1.27, 1.5, 42.22], [5.48, 1.52, 40.2], [4.05, 3.45, 40.2], [2.7, 3.44, 38.17], [1.27, 1.5, 38.17], [5.48, 1.52, 36.15], [4.05, 3.45, 36.15], [2.69, 3.44, 34.13], [1.24, 1.51, 34.1], [5.5, 1.5, 32.01], [4.05, 3.44, 32.1], [2.26, 3.45, 30.5], [1.06, 1.51, 29.84], [5.05, 5.36, 51.88], [3.86, 7.3, 52.61], [2.71, 7.3, 50.43], [1.27, 5.37, 50.28], [5.46, 5.37, 48.27], [4.01, 7.3, 48.33], [2.7, 7.3, 46.27], [1.27, 5.37, 46.27], [5.48, 5.38, 44.25], [4.05, 7.32, 44.25], [2.7, 7.3, 42.22], [1.27, 5.37, 42.22], [5.48, 5.38, 40.2], [4.05, 7.32, 40.2], [2.7, 7.3, 38.17], [1.27, 5.37, 38.17], [5.48, 5.38, 36.15], [4.05, 7.32, 36.15], [2.69, 7.31, 34.12], [1.25, 5.38, 34.1], [5.52, 5.37, 32.02], [4.07, 7.31, 32.09], [2.32, 7.28, 30.43], [1.03, 5.37, 29.79], [5.05, 9.23, 51.88], [3.86, 11.16, 52.61], [2.71, 11.16, 50.43], [1.27, 9.23, 50.28], [5.46, 9.23, 48.27], [4.01, 11.17, 48.33], [2.7, 11.17, 46.27], [1.27, 9.23, 46.27], [5.48, 9.25, 44.25], [4.05, 11.18, 44.25], [2.7, 11.17, 42.22], [1.27, 9.23, 42.22], [5.48, 9.25, 40.2], [4.05, 11.18, 40.2], [2.7, 11.17, 38.17], [1.27, 9.23, 38.17], [5.48, 9.25, 36.15], [4.05, 11.18, 36.15], [2.69, 11.19, 34.13], [1.25, 9.25, 34.1], [5.51, 9.25, 32.03], [4.07, 11.2, 32.1], [2.31, 11.24, 30.45], [1.12, 9.26, 29.89], [5.05, 13.09, 51.88], [3.86, 15.03, 52.61], [2.71, 15.03, 50.43], [1.27, 13.1, 50.28], [5.46, 13.1, 48.27], [4.01, 15.03, 48.33], [2.7, 15.03, 46.27], [1.27, 13.1, 46.27], [5.48, 13.11, 44.25], [4.05, 15.05, 44.25], [2.7, 15.03, 42.22], [1.27, 13.1, 42.22], [5.48, 13.11, 40.2], [4.05, 15.05, 40.2], [2.7, 15.03, 38.17], [1.27, 13.1, 38.17], [5.48, 13.11, 36.15], [4.05, 15.05, 36.15], [2.69, 15.05, 34.14], [1.24, 13.12, 34.1], [5.52, 13.13, 32.0], [4.05, 15.05, 32.12], [2.22, 15.05, 30.56], [1.03, 13.13, 29.77], [5.05, 16.96, 51.88], [3.86, 18.89, 52.61], [2.71, 18.89, 50.43], [1.27, 16.96, 50.28], [5.46, 16.96, 48.27], [4.01, 18.9, 48.33], [2.7, 18.9, 46.27], [1.27, 16.96, 46.27], [5.48, 16.98, 44.25], [4.05, 18.91, 44.25], [2.7, 18.9, 42.22], [1.27, 16.96, 42.22], [5.48, 16.98, 40.2], [4.05, 18.91, 40.2], [2.7, 18.9, 38.17], [1.27, 16.96, 38.17], [5.48, 16.98, 36.15], [4.05, 18.91, 36.15], [2.68, 18.9, 34.13], [1.23, 16.98, 34.09], [5.51, 16.99, 31.99], [4.04, 18.9, 32.1], [2.28, 18.88, 30.45], [1.03, 16.97, 29.78]], "largest_force_eV_per_A": 0.078}, "run_times": ["structure search with the learned potential PET-MAD and D3 (280 atoms): 860 s on 16 vCPUs (AMD EPYC).", "r²SCAN+rVV10 potentials and edges of a bulk crystal in our DFT code, 2 runs (4 to 10 atoms): 7 to 9 s each on 16 vCPUs (AMD EPYC, Intel Xeon).", "HSE06 band edges of a bulk crystal in our DFT code, 2 runs (4 to 10 atoms): 9 s each on 16 vCPUs (AMD EPYC).", "r²SCAN+rVV10 relaxation of a slab in our DFT code, 2 runs (280 atoms): 673 to 1,360 s each on 60 vCPUs (Intel Xeon).", "r²SCAN+rVV10 single point of a slab in our DFT code, 2 runs (280 atoms): 360 to 689 s each on 60 vCPUs (Intel Xeon).", "r²SCAN+rVV10 relaxation of a slab in our DFT code, 3 runs (120 to 160 atoms): 165 to 362 s each on 16 vCPUs (AMD EPYC, Intel Xeon).", "r²SCAN+rVV10 single point of a slab in our DFT code, 3 runs (120 to 160 atoms): 139 to 166 s each on 16 vCPUs (Intel Xeon)."]}